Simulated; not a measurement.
{"material": "P-6m2 WC(10-10) on Pnma YF₃(010)", "family": "metals on semiconductors and insulators", "design": {"substrate": "YF3", "film": "WC", "fit": 1}, "method": "One abrupt interface between two stoichiometric slabs in vacuum, at 0 K, with the film strained to the substrate. Each crystal was relaxed beforehand in r²SCAN+rVV10 in VASP. The learned potential PET-MAD ranked its faces and endings, and with D3 chose the arrangement, and but for a ferromagnet set the film's thinning and inner displacements and each slab's far face, which DFT holds as they are. r²SCAN+rVV10 in our DFT code (PAW, 480 eV, dipole correction) relaxed up to 6 Å on each side of the interface, and the same atoms of each slab alone, for up to three pairs of endings. The values are those of the pair with the highest work of separation less what its two cuts cost in the potential. Band edges are those of the unstrained bulk crystals in HSE06, plus any spin–orbit shift from r²SCAN in VASP, lined up by the atoms' potentials in each slab's middle, and followed to the interface along any field there.", "check_against_measurements": {"summary": "The barriers were compared with published measurements on 249 pairs, whatever face was measured and with a pair's two barriers related by its measured gap, and were 0.45 eV off for electrons and 0.53 for holes (root mean square), with the largest misses on wide gaps. Their differences between two substrates under one metal beat predicting none, though for electrons only narrowly without the gaps of over 5 eV, but those between two metals on one substrate didn't: they were 0.44 eV off against 0.38, though 70% of those measured at 0.2 eV or more had the right sign. The works were compared with those of 62 pairs, mostly from liquid drops on ceramics or glass and then raised by 28% (the median by which the solid metals' calculated surface energies exceed their liquids' measured surface tensions), and were 0.76 J/m² too high on average, most of all on nitrides, SiC and diamond, and their differences were worse than predicting none (1.04 against 0.54 J/m²). The dipole is unchecked. Where two metals' barriers were calculated to differ by 0.65 eV or more, the measured difference was typically a third of that, so a ranking of metals is the calculation's, and may not hold in real contacts. The 25 electron barriers that were calculated at 0.6 eV or less, with 1.5 eV or more for holes, were 0.5 eV too low on average. About a fifth of the library was added after this comparison: most of its magnets, ordered alloys and semimetals, every crystal of over 24 atoms, and those with Pr, Nd or a noble gas. Eleven electron barriers with those metals, seven of them Cr's, were then 0.77 eV off, or 0.43 without Cr on BN, which was 2.2 eV too low. Three more were stopped unfinished.", "properties": {"electron barrier": {"bar": "missed, with an error in a change of substrate of 0.63 eV, against a bar of 0.40 and 1.31 for predicting no change", "least_change_taken_as_resolved": "0.65 eV"}, "hole barrier": {"bar": "missed, with an error in a change of substrate of 0.80 eV, against a bar of 0.40 and 1.71 for predicting no change", "least_change_taken_as_resolved": "0.8 eV"}}, "failed": {"a barrier's change between two metals on one substrate": "an error of 0.44 eV, against a bar of 0.40 and 0.38 for predicting no change", "work of separation": "an error in a change of 1.04 J/m², against a bar of 0.45 and 0.54 for predicting no change"}}, "known_limit": "Against measurements of liquid metals on crystals with a gap, this method's works of separation did worse than predicting no change. They are those of ideal, clean faces, and can be many times the measured ones, above all on diamond, SiC and nitrides.", "warnings": ["Nothing tests whether the two crystals would react, or whether this interface could be grown. Other faces, endings or oxygen contents can give very different values."], "substrate": {"formula": "YF3", "space_group": "Pnma", "lattice_lengths_A": [6.37, 6.835, 4.34], "face": "(010)", "cells_in_the_ending": 1, "outer_planes_before_relaxing": "F₂, Y₂F₂ at 1.3 Å, F₂ at 2.6 Å", "hse06_gap_eV": 10.31, "spin_orbit_coupling_included": true, "bare_ionisation_energy_eV": 10.79, "bare_electron_affinity_eV": 0.48}, "film": {"formula": "WC", "space_group": "P-6m2", "lattice_lengths_A": [2.905, 2.905, 2.833], "face": "(10-10)", "cells_in_the_ending": 1, "outer_planes_before_relaxing": "C, W at 0.8 Å, C at 2.5 Å", "bare_work_function_eV": 5.44}, "fit": "10 cells of WC(10-10) on 3 of YF₃(010), with [1-216] along [100], in 82.9 Å² and 244 atoms; the film is strained by +1.5% and −0.7% in the plane and −0.2% along its normal", "values": {"electron_barrier_eV": 4.86, "hole_barrier_eV": 5.45, "work_of_separation_J_per_m2": 0.33, "shortest_distance_across_A": 2.7, "interface_dipole_eV": 0.09}, "standard_errors": {}, "definitions": {"electron_barrier_eV": "The substrate's conduction edge less the Fermi level.", "hole_barrier_eV": "The Fermi level less the substrate's valence edge.", "work_of_separation_J_per_m2": "The energy to part the interface into two relaxed slabs, with the film still strained.", "shortest_distance_across_A": "The shortest distance between an atom of the substrate and one of the film.", "interface_dipole_eV": "How far joining raises the film's levels against the substrate's, from where a common vacuum level puts them."}, "search": ["the learned potential PET-MAD, with D3's dispersion, relaxed 32 placings, and has a work of separation of 0.15 J/m² for this one", "YF₃ ends, before relaxing and in one cell of its face, in F₂, Y₂F₂ at 1.3 Å, F₂ at 2.6 Å", "WC ends, before relaxing and in one cell of its face, in C, W at 0.8 Å, C at 2.5 Å"], "other_endings": [], "bonding": "shortest distance across 2.70 Å (C–F, the film's atom first); contacts within 1.17 times their covalent radii and 0.7 Å of both atoms' shortest: none", "structure": {"cell_A": [[0.0, 6.37, 0.0], [-13.019, 0.0, 0.0], [0.0, 0.0, 46.08]], "symbols": "F F Y Y F F F F F F Y Y F F F F F F Y Y F F F F F F Y Y F F F F F F Y Y F F F F F F Y Y F F F F F F Y Y F F F F F F Y Y F F F F F F Y Y F F F F F F Y Y F F F F F F Y Y F F F F F F Y Y F F F F F F Y Y F F F F F F Y Y F F F F F F Y Y F F F F F F Y Y F F F F F F Y Y F F F F F F Y Y F F F F W C W C W C W C W C W C W C W C W C W C W C W C W C W C W C W C W C W C W C W C W C W C W C W C W C W C W C W C W C W C W C W C W C W C W C W C W C W C W C W C W C W C W C W C W C W C W C W C W C W C", "substrate_atoms": 144, "positions_from_the_learned_potential_A": [[-5.91, 4.19, 6.61], [-4.94, 1.01, 6.61], [-4.68, 5.56, 7.87], [-6.17, 2.38, 7.87], [-8.23, 3.32, 7.83], [-6.95, 0.13, 7.83], [-4.89, 1.05, 9.19], [-5.96, 4.24, 9.19], [-8.16, 5.33, 10.03], [-7.03, 2.14, 10.03], [-8.41, 0.84, 11.32], [-6.79, 4.02, 11.32], [-4.71, 3.05, 11.33], [-6.14, 6.23, 11.33], [-7.02, 2.13, 12.61], [-8.17, 5.31, 12.61], [-6.0, 4.24, 13.47], [-4.85, 1.06, 13.47], [-4.61, 5.54, 14.75], [-6.24, 2.35, 14.75], [-8.31, 3.32, 14.75], [-6.88, 0.13, 14.75], [-4.85, 1.06, 16.02], [-6.0, 4.24, 16.02], [-8.17, 5.31, 16.89], [-7.02, 2.13, 16.89], [-8.41, 0.83, 18.16], [-6.78, 4.02, 18.16], [-4.71, 3.05, 18.16], [-6.14, 6.24, 18.16], [-7.02, 2.13, 19.44], [-8.17, 5.31, 19.44], [-6.0, 4.24, 20.3], [-4.85, 1.06, 20.3], [-4.62, 5.53, 21.57], [-6.24, 2.35, 21.58], [-8.31, 3.32, 21.59], [-6.88, 0.13, 21.58], [-4.87, 1.04, 22.88], [-5.99, 4.22, 22.89], [-8.13, 5.31, 23.72], [-7.06, 2.12, 23.72], [-8.33, 0.8, 25.04], [-6.85, 3.98, 25.04], [-4.78, 3.04, 25.06], [-6.09, 6.22, 25.08], [-7.06, 2.14, 26.27], [-8.11, 5.31, 26.27], [-1.57, 4.19, 6.61], [-0.6, 1.01, 6.61], [-0.34, 5.56, 7.87], [-1.83, 2.38, 7.87], [-3.89, 3.32, 7.83], [-2.61, 0.13, 7.83], [-0.55, 1.05, 9.19], [-1.62, 4.24, 9.19], [-3.82, 5.33, 10.03], [-2.69, 2.14, 10.03], [-4.07, 0.84, 11.32], [-2.45, 4.02, 11.32], [-0.37, 3.05, 11.33], [-1.8, 6.23, 11.33], [-2.68, 2.13, 12.61], [-3.83, 5.31, 12.61], [-1.66, 4.24, 13.47], [-0.51, 1.06, 13.47], [-0.27, 5.54, 14.75], [-1.9, 2.35, 14.75], [-3.97, 3.32, 14.75], [-2.54, 0.13, 14.75], [-0.51, 1.06, 16.02], [-1.66, 4.24, 16.02], [-3.83, 5.31, 16.89], [-2.68, 2.13, 16.89], [-4.07, 0.83, 18.16], [-2.44, 4.02, 18.16], [-0.37, 3.05, 18.16], [-1.8, 6.24, 18.16], [-2.68, 2.13, 19.44], [-3.83, 5.31, 19.44], [-1.66, 4.24, 20.3], [-0.51, 1.06, 20.3], [-0.27, 5.53, 21.58], [-1.9, 2.34, 21.57], [-3.97, 3.32, 21.58], [-2.54, 0.13, 21.58], [-0.52, 1.04, 22.9], [-1.64, 4.22, 22.89], [-3.78, 5.31, 23.69], [-2.73, 2.12, 23.7], [-4.02, 0.8, 25.01], [-2.52, 3.98, 25.01], [-0.46, 3.07, 25.11], [-1.72, 6.21, 25.1], [-2.77, 2.14, 26.24], [-3.8, 5.33, 26.22], [-10.25, 4.19, 6.61], [-9.28, 1.01, 6.61], [-9.02, 5.56, 7.87], [-10.51, 2.38, 7.87], [-12.57, 3.32, 7.83], [-11.29, 0.13, 7.83], [-9.23, 1.05, 9.19], [-10.3, 4.24, 9.19], [-12.5, 5.33, 10.03], [-11.37, 2.14, 10.03], [-12.75, 0.84, 11.32], [-11.13, 4.02, 11.32], [-9.05, 3.05, 11.33], [-10.48, 6.23, 11.33], [-11.36, 2.13, 12.61], [-12.51, 5.31, 12.61], [-10.34, 4.24, 13.47], [-9.19, 1.06, 13.47], [-8.95, 5.54, 14.75], [-10.58, 2.35, 14.75], [-12.65, 3.32, 14.75], [-11.22, 0.13, 14.75], [-9.19, 1.06, 16.02], [-10.34, 4.24, 16.02], [-12.51, 5.31, 16.89], [-11.36, 2.13, 16.89], [-12.75, 0.83, 18.16], [-11.12, 4.02, 18.16], [-9.05, 3.05, 18.16], [-10.48, 6.24, 18.16], [-11.36, 2.13, 19.44], [-12.51, 5.31, 19.44], [-10.34, 4.24, 20.3], [-9.19, 1.06, 20.3], [-8.95, 5.53, 21.58], [-10.58, 2.35, 21.58], [-12.65, 3.32, 21.58], [-11.22, 0.14, 21.59], [-9.2, 1.04, 22.9], [-10.33, 4.23, 22.89], [-12.46, 5.33, 23.73], [-11.41, 2.15, 23.72], [-12.69, 0.83, 25.04], [-11.17, 4.02, 25.04], [-9.11, 3.04, 25.09], [-10.39, 6.26, 25.09], [-11.43, 2.21, 26.26], [-12.39, 5.4, 26.29], [-9.37, 0.77, 39.47], [-8.72, 2.68, 38.75], [-8.06, 1.41, 37.05], [-10.02, 2.04, 36.2], [-9.36, 0.77, 34.53], [-8.71, 2.68, 33.69], [-8.06, 1.4, 32.0], [-10.01, 2.04, 31.2], [-9.36, 0.77, 29.46], [-8.71, 2.67, 28.89], [-2.86, 0.77, 39.47], [-2.21, 2.68, 38.75], [-1.55, 1.41, 37.05], [-3.51, 2.04, 36.2], [-2.85, 0.77, 34.53], [-2.2, 2.68, 33.69], [-1.55, 1.41, 32.01], [-3.5, 2.04, 31.2], [-2.85, 0.77, 29.46], [-2.2, 2.69, 28.94], [-0.25, 2.04, 39.47], [-12.62, 3.95, 38.75], [-11.97, 2.68, 37.05], [-0.9, 3.32, 36.2], [-0.25, 2.04, 34.53], [-12.62, 3.95, 33.69], [-11.96, 2.68, 32.01], [-0.9, 3.31, 31.21], [-0.25, 2.03, 29.47], [-12.61, 3.94, 28.92], [-10.67, 3.32, 39.47], [-10.02, 5.23, 38.75], [-9.36, 3.95, 37.05], [-11.32, 4.59, 36.2], [-10.67, 3.32, 34.53], [-10.01, 5.23, 33.69], [-9.36, 3.95, 32.0], [-11.31, 4.59, 31.2], [-10.65, 3.32, 29.46], [-10.02, 5.22, 28.9], [-6.76, 2.04, 39.47], [-6.11, 3.95, 38.75], [-5.46, 2.68, 37.05], [-7.41, 3.32, 36.2], [-6.76, 2.04, 34.53], [-6.11, 3.95, 33.69], [-5.46, 2.68, 32.0], [-7.41, 3.32, 31.18], [-6.75, 2.05, 29.45], [-6.1, 3.96, 28.88], [-4.16, 3.32, 39.47], [-3.51, 5.23, 38.75], [-2.85, 3.95, 37.05], [-4.81, 4.59, 36.2], [-4.16, 3.32, 34.53], [-3.5, 5.23, 33.69], [-2.85, 3.95, 32.01], [-4.81, 4.59, 31.2], [-4.16, 3.31, 29.45], [-3.49, 5.22, 28.94], [-1.55, 4.59, 39.47], [-0.9, 0.13, 38.75], [-0.25, 5.23, 37.05], [-2.2, 5.86, 36.2], [-1.55, 4.59, 34.53], [-0.9, 0.13, 33.69], [-0.25, 5.23, 32.01], [-2.2, 5.87, 31.21], [-1.54, 4.6, 29.47], [-0.9, 0.13, 28.89], [-11.97, 5.86, 39.47], [-11.32, 1.4, 38.75], [-10.67, 0.13, 37.05], [-12.62, 0.77, 36.2], [-11.97, 5.87, 34.53], [-11.31, 1.41, 33.69], [-10.66, 0.13, 32.0], [-12.62, 0.76, 31.2], [-11.96, 5.86, 29.46], [-11.31, 1.39, 28.94], [-8.06, 4.59, 39.47], [-7.41, 0.13, 38.75], [-6.76, 5.23, 37.05], [-8.71, 5.86, 36.2], [-8.06, 4.59, 34.53], [-7.41, 0.13, 33.69], [-6.76, 5.23, 32.0], [-8.71, 5.86, 31.2], [-8.05, 4.58, 29.44], [-7.41, 0.13, 28.92], [-5.46, 5.86, 39.47], [-4.81, 1.4, 38.75], [-4.16, 0.13, 37.05], [-6.11, 0.77, 36.2], [-5.46, 5.87, 34.53], [-4.8, 1.41, 33.69], [-4.15, 0.13, 32.0], [-6.11, 0.77, 31.19], [-5.45, 5.87, 29.45], [-4.8, 1.4, 28.88]], "relaxed_positions_A": [[-5.91, 4.19, 6.61], [-4.94, 1.01, 6.61], [-4.68, 5.56, 7.87], [-6.17, 2.38, 7.87], [-8.23, 3.32, 7.83], [-6.95, 0.13, 7.83], [-4.89, 1.05, 9.19], [-5.96, 4.24, 9.19], [-8.16, 5.33, 10.03], [-7.03, 2.14, 10.03], [-8.41, 0.84, 11.32], [-6.79, 4.02, 11.32], [-4.71, 3.05, 11.33], [-6.14, 6.23, 11.33], [-7.02, 2.13, 12.61], [-8.17, 5.31, 12.61], [-6.0, 4.24, 13.47], [-4.85, 1.06, 13.47], [-4.61, 5.54, 14.75], [-6.24, 2.35, 14.75], [-8.31, 3.32, 14.75], [-6.88, 0.13, 14.75], [-4.85, 1.06, 16.02], [-6.0, 4.24, 16.02], [-8.17, 5.31, 16.89], [-7.02, 2.13, 16.89], [-8.41, 0.83, 18.16], [-6.78, 4.02, 18.16], [-4.71, 3.05, 18.16], [-6.14, 6.24, 18.16], [-7.02, 2.13, 19.44], [-8.17, 5.31, 19.44], [-6.0, 4.24, 20.3], [-4.85, 1.06, 20.3], [-4.62, 5.54, 21.58], [-6.23, 2.35, 21.58], [-8.3, 3.32, 21.58], [-6.88, 0.14, 21.57], [-4.87, 1.04, 22.88], [-5.98, 4.22, 22.88], [-8.12, 5.31, 23.7], [-7.05, 2.12, 23.71], [-8.33, 0.79, 25.02], [-6.84, 3.97, 25.03], [-4.77, 3.03, 25.06], [-6.07, 6.22, 25.07], [-7.07, 2.14, 26.28], [-8.11, 5.31, 26.26], [-1.57, 4.19, 6.61], [-0.6, 1.01, 6.61], [-0.34, 5.56, 7.87], [-1.83, 2.38, 7.87], [-3.89, 3.32, 7.83], [-2.61, 0.13, 7.83], [-0.55, 1.05, 9.19], [-1.62, 4.24, 9.19], [-3.82, 5.33, 10.03], [-2.69, 2.14, 10.03], [-4.07, 0.84, 11.32], [-2.45, 4.02, 11.32], [-0.37, 3.05, 11.33], [-1.8, 6.23, 11.33], [-2.68, 2.13, 12.61], [-3.83, 5.31, 12.61], [-1.66, 4.24, 13.47], [-0.51, 1.06, 13.47], [-0.27, 5.54, 14.75], [-1.9, 2.35, 14.75], [-3.97, 3.32, 14.75], [-2.54, 0.13, 14.75], [-0.51, 1.06, 16.02], [-1.66, 4.24, 16.02], [-3.83, 5.31, 16.89], [-2.68, 2.13, 16.89], [-4.07, 0.83, 18.16], [-2.44, 4.02, 18.16], [-0.37, 3.05, 18.16], [-1.8, 6.24, 18.16], [-2.68, 2.13, 19.44], [-3.83, 5.31, 19.44], [-1.66, 4.24, 20.3], [-0.51, 1.06, 20.3], [-0.28, 5.54, 21.58], [-1.89, 2.35, 21.57], [-3.96, 3.32, 21.57], [-2.54, 0.14, 21.57], [-0.52, 1.05, 22.88], [-1.64, 4.22, 22.88], [-3.78, 5.31, 23.68], [-2.72, 2.12, 23.68], [-4.0, 0.8, 25.01], [-2.5, 3.98, 24.99], [-0.43, 3.06, 25.06], [-1.72, 6.21, 25.06], [-2.73, 2.14, 26.22], [-3.77, 5.33, 26.22], [-10.25, 4.19, 6.61], [-9.28, 1.01, 6.61], [-9.02, 5.56, 7.87], [-10.51, 2.38, 7.87], [-12.57, 3.32, 7.83], [-11.29, 0.13, 7.83], [-9.23, 1.05, 9.19], [-10.3, 4.24, 9.19], [-12.5, 5.33, 10.03], [-11.37, 2.14, 10.03], [-12.75, 0.84, 11.32], [-11.13, 4.02, 11.32], [-9.05, 3.05, 11.33], [-10.48, 6.23, 11.33], [-11.36, 2.13, 12.61], [-12.51, 5.31, 12.61], [-10.34, 4.24, 13.47], [-9.19, 1.06, 13.47], [-8.95, 5.54, 14.75], [-10.58, 2.35, 14.75], [-12.65, 3.32, 14.75], [-11.22, 0.13, 14.75], [-9.19, 1.06, 16.02], [-10.34, 4.24, 16.02], [-12.51, 5.31, 16.89], [-11.36, 2.13, 16.89], [-12.75, 0.83, 18.16], [-11.12, 4.02, 18.16], [-9.05, 3.05, 18.16], [-10.48, 6.24, 18.16], [-11.36, 2.13, 19.44], [-12.51, 5.31, 19.44], [-10.34, 4.24, 20.3], [-9.19, 1.06, 20.3], [-8.96, 5.54, 21.58], [-10.56, 2.35, 21.58], [-12.64, 3.33, 21.57], [-11.22, 0.14, 21.58], [-9.2, 1.04, 22.88], [-10.32, 4.23, 22.88], [-12.46, 5.32, 23.7], [-11.4, 2.14, 23.69], [-12.68, 0.82, 25.01], [-11.16, 4.0, 25.01], [-9.1, 3.03, 25.06], [-10.39, 6.25, 25.05], [-11.42, 2.18, 26.24], [-12.39, 5.38, 26.27], [-9.38, 0.77, 39.46], [-8.73, 2.68, 38.74], [-8.08, 1.41, 37.03], [-10.03, 2.05, 36.18], [-9.38, 0.77, 34.51], [-8.73, 2.68, 33.68], [-8.08, 1.41, 32.0], [-10.03, 2.05, 31.18], [-9.38, 0.77, 29.47], [-8.74, 2.68, 28.86], [-2.88, 0.77, 39.46], [-2.22, 2.68, 38.74], [-1.57, 1.41, 37.03], [-3.53, 2.05, 36.18], [-2.87, 0.77, 34.51], [-2.22, 2.68, 33.68], [-1.57, 1.41, 32.0], [-3.52, 2.05, 31.17], [-2.88, 0.77, 29.47], [-2.22, 2.7, 28.9], [-0.27, 2.04, 39.46], [-12.64, 3.96, 38.74], [-11.99, 2.68, 37.03], [-0.92, 3.32, 36.18], [-0.27, 2.05, 34.51], [-12.63, 3.96, 33.68], [-11.99, 2.68, 32.0], [-0.92, 3.32, 31.18], [-0.27, 2.04, 29.47], [-12.64, 3.94, 28.87], [-10.69, 3.32, 39.46], [-10.04, 5.23, 38.74], [-9.38, 3.96, 37.03], [-11.34, 4.59, 36.18], [-10.68, 3.32, 34.51], [-10.03, 5.23, 33.68], [-9.38, 3.96, 32.0], [-11.33, 4.59, 31.17], [-10.68, 3.32, 29.47], [-10.04, 5.23, 28.85], [-6.78, 2.04, 39.46], [-6.13, 3.96, 38.74], [-5.48, 2.68, 37.03], [-7.43, 3.32, 36.18], [-6.78, 2.05, 34.51], [-6.13, 3.96, 33.68], [-5.48, 2.68, 32.0], [-7.43, 3.32, 31.16], [-6.77, 2.05, 29.44], [-6.12, 3.97, 28.82], [-4.18, 3.32, 39.46], [-3.53, 5.23, 38.74], [-2.87, 3.96, 37.03], [-4.83, 4.59, 36.18], [-4.18, 3.32, 34.51], [-3.52, 5.23, 33.68], [-2.87, 3.96, 32.0], [-4.83, 4.59, 31.17], [-4.18, 3.31, 29.46], [-3.52, 5.22, 28.92], [-1.57, 4.59, 39.46], [-0.92, 0.13, 38.74], [-0.27, 5.23, 37.03], [-2.22, 5.87, 36.18], [-1.57, 4.59, 34.51], [-0.92, 0.13, 33.68], [-0.27, 5.23, 32.0], [-2.22, 5.87, 31.18], [-1.57, 4.6, 29.47], [-0.93, 0.14, 28.84], [-11.99, 5.87, 39.46], [-11.34, 1.41, 38.74], [-10.68, 0.14, 37.03], [-12.64, 0.77, 36.18], [-11.99, 5.87, 34.51], [-11.33, 1.41, 33.68], [-10.68, 0.13, 32.0], [-12.64, 0.77, 31.18], [-11.99, 5.86, 29.46], [-11.33, 1.4, 28.9], [-8.08, 4.59, 39.46], [-7.43, 0.13, 38.74], [-6.78, 5.23, 37.03], [-8.73, 5.87, 36.18], [-8.08, 4.59, 34.51], [-7.43, 0.13, 33.68], [-6.78, 5.23, 32.0], [-8.73, 5.87, 31.17], [-8.08, 4.6, 29.45], [-7.43, 0.14, 28.88], [-5.48, 5.87, 39.46], [-4.83, 1.41, 38.74], [-4.18, 0.14, 37.03], [-6.13, 0.77, 36.18], [-5.48, 5.87, 34.51], [-4.82, 1.41, 33.68], [-4.17, 0.14, 32.0], [-6.13, 0.77, 31.17], [-5.48, 5.87, 29.46], [-4.82, 1.4, 28.83]], "largest_force_eV_per_A": 0.014}, "run_times": ["structure search with the learned potential PET-MAD and D3 (244 atoms): 559 s on 16 vCPUs (AMD EPYC).", "r²SCAN+rVV10 potentials and edges of a bulk crystal in our DFT code (16 atoms): 5 s on 16 vCPUs (AMD EPYC).", "HSE06 band edges of a bulk crystal in our DFT code (16 atoms): 9 s on 16 vCPUs (Intel Xeon).", "r²SCAN+rVV10 relaxation of a slab in our DFT code, 3 runs (100 to 244 atoms): 115 to 1,184 s each on 16 vCPUs (AMD EPYC, Intel Xeon).", "r²SCAN+rVV10 single point of a slab in our DFT code (244 atoms): 353 s on 60 vCPUs (AMD EPYC).", "r²SCAN+rVV10 single point of a slab in our DFT code, 2 runs (100 to 144 atoms): 107 to 213 s each on 16 vCPUs (AMD EPYC)."]}